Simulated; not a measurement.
{"material": "P6₃/mmc V₂AlC(0001) on P3₂21 SiO₂(01-11)", "family": "metals on semiconductors and insulators", "design": {"substrate": "SiO2", "film": "V2AlC", "fit": 1}, "method": "One abrupt interface between two stoichiometric slabs in vacuum, at 0 K, with the film strained to the substrate. Indices are on the axes of each space group's standard setting. Each crystal was relaxed beforehand in r²SCAN+rVV10 in VASP. The learned potential PET-MAD ranked its faces and endings, and with D3 chose the arrangement, and but for magnetic metals and some other magnets set the film's thinning and inner displacements and each slab's far face, which DFT holds as they are. r²SCAN+rVV10 in our DFT code (PAW, 480 eV, dipole correction) relaxed up to 6 Å on each side of the interface, and the same atoms of each slab alone, for up to three pairs of endings. The values are those of the pair with the highest work of separation less the cost of its two cuts, which is the potential's less what the bare slabs gain in DFT. Band edges are those of the unstrained bulk crystals in HSE06, plus any spin–orbit shift from r²SCAN in VASP, lined up by the atoms' potentials in each slab's middle, and followed to the interface along any field there.", "check_against_measurements": {"summary": "The barriers were compared with published measurements on 249 pairs, whatever face was measured and with a pair's two barriers related by its measured gap, and were 0.45 eV off for electrons and 0.53 for holes (root mean square), with the largest misses on wide gaps. Their differences between two substrates under one metal beat predicting none, though for electrons only narrowly without the gaps of over 5 eV, but those between two metals on one substrate didn't: they were 0.44 eV off against 0.38, though 70% of those measured at 0.2 eV or more had the right sign. The works were compared with those of 62 pairs, mostly from liquid drops on ceramics or glass and then raised by 28% (the median by which the solid metals' calculated surface energies exceed their liquids' measured surface tensions), and were 0.76 J/m² too high on average, most of all on nitrides, SiC and diamond, and their differences were worse than predicting none (1.04 against 0.54 J/m²). The dipole is unchecked. Where two metals' barriers were calculated to differ by 0.65 eV or more, the measured difference was typically a third of that, so a ranking of metals is the calculation's, and may not hold in real contacts. The 25 electron barriers that were calculated at 0.6 eV or less, with 1.5 eV or more for holes, were 0.5 eV too low on average. About a fifth of the library was added after this comparison: most of its magnets, ordered alloys and semimetals, every crystal of over 24 atoms, and those with Pr, Nd or a noble gas. Eleven electron barriers with those metals, seven of them Cr's, were then 0.77 eV off, or 0.43 without Cr on BN, which was 2.2 eV too low. Three more were stopped unfinished.", "properties": {"electron barrier": {"bar": "missed, with an error in a change of substrate of 0.63 eV, against a bar of 0.40 and 1.31 for predicting no change", "least_change_taken_as_resolved": "0.65 eV"}, "hole barrier": {"bar": "missed, with an error in a change of substrate of 0.80 eV, against a bar of 0.40 and 1.71 for predicting no change", "least_change_taken_as_resolved": "0.8 eV"}}, "failed": {"a barrier's change between two metals on one substrate": "an error of 0.44 eV, against a bar of 0.40 and 0.38 for predicting no change", "work of separation": "an error in a change of 1.04 J/m², against a bar of 0.45 and 0.54 for predicting no change"}}, "known_limit": "Against measurements of liquid metals on crystals with a gap, this method's works of separation did worse than predicting no change. They are those of ideal, clean faces, and can be many times the measured ones, above all on diamond, SiC and nitrides.", "warnings": ["Nothing tests how far the two crystals would react in time, or whether this interface could be grown. Other faces, endings or oxygen contents can give very different values."], "caution": "Some of these results are doubtful; see the notes after them.", "substrate": {"formula": "SiO2", "space_group": "P3_221", "lattice_lengths_A": [4.874, 4.874, 5.383], "face": "(01-11)", "cells_in_the_ending": 1, "outer_planes_before_relaxing": "O, SiO at 0.9 Å, SiO₂ at 1.3 Å, SiO at 1.7 Å", "on_the_relaxed_bare_face": "each element's outermost atom lies at a depth of 0.0 Å for O and 0.9 Å for Si", "hse06_gap_eV": 7.86, "r2scan_rvv10_gap_without_spin_orbit_coupling_eV": 6.59, "spin_orbit_coupling_included": false, "bare_ionisation_energy_eV": 9.22, "bare_electron_affinity_eV": 1.36}, "film": {"formula": "V2AlC", "space_group": "P6_3/mmc", "lattice_lengths_A": [2.88, 2.88, 13.097], "face": "(0001)", "cells_in_the_ending": 1, "outer_planes_before_relaxing": "V, C at 1.1 Å, V at 2.3 Å", "on_the_relaxed_bare_face": "each element's outermost atom lies at a depth of 0.0 Å for V, 1.1 Å for C and 4.5 Å for Al", "note": "The lattice lengths are the unstrained crystal's, and the bare levels the strained film's.", "bare_work_function_eV": 5.07}, "fit": "5 cells of V₂AlC(0001) on 1 of SiO₂(01-11), with [1-100] along [2-1-10], in 33.3 Å² and 94 atoms; the film is strained by −2.3% and −5.0% in the plane and +1.9% along its normal", "values": {"electron_barrier_eV": 2.4, "hole_barrier_eV": 5.46, "work_of_separation_J_per_m2": 2.44, "shortest_distance_across_A": 1.95, "interface_dipole_eV": 1.31}, "standard_errors": {"electron_barrier_eV": 0.06, "hole_barrier_eV": 0.06, "interface_dipole_eV": 0.06}, "definitions": {"electron_barrier_eV": "The substrate's conduction edge less the Fermi level.", "hole_barrier_eV": "The Fermi level less the substrate's valence edge.", "work_of_separation_J_per_m2": "The energy to part the interface into two relaxed slabs, with the film still strained.", "shortest_distance_across_A": "The shortest distance between an atom of the substrate and one of the film.", "interface_dipole_eV": "How far joining raises the film's levels against the substrate's, from where a common vacuum level puts them.", "standard_errors": "Rough allowances for tied endings, a field in a slab, charge in r²SCAN's bands or a semimetal's gap on the k-mesh. They aren't statistical, and leave out the method's own error."}, "search": ["the learned potential PET-MAD, with D3's dispersion, relaxed 32 placings of 2 pairs of endings, and has a work of separation of 2.99 J/m² for this one", "SiO₂ ends, before relaxing and in one cell of its face, in O, SiO at 0.9 Å, SiO₂ at 1.3 Å, SiO at 1.7 Å", "V₂AlC ends, before relaxing and in one cell of its face, in V, C at 1.1 Å, V at 2.3 Å"], "other_endings": [], "bonding": "shortest distance across 1.95 Å (V–O, the film's atom first); contacts within 1.17 times their covalent radii and 0.7 Å of both atoms' shortest: V–O 15.0 per nm² at 1.95–2.45 Å, V–Si 9.0 per nm² at 2.46–2.81 Å", "structure": {"cell_A": [[4.874, 0.0, 0.0], [2.437, 6.84, 0.0], [0.0, 0.0, 44.8]], "symbols": "O Si O O Si O O Si O O Si O O Si O O Si O O Si O O Si O O Si O O Si O O Si O O Si O O Si O O Si O O Si O O Si O O Si O O Si O Al V C V Al V C V Al V C V Al V C V Al V C V Al V C V Al V C V Al V C V Al V C V Al V C V", "substrate_atoms": 54, "positions_from_the_learned_potential_A": [[3.54, 5.48, 6.67], [3.81, 0.56, 8.64], [1.81, 3.47, 7.47], [4.76, 1.62, 7.94], [2.73, 4.82, 7.79], [2.3, 0.99, 8.49], [6.52, 5.86, 8.58], [1.31, 2.27, 8.36], [3.58, 4.31, 9.15], [1.1, 2.71, 9.92], [3.59, 4.7, 10.68], [4.15, 0.84, 10.59], [4.59, 5.97, 10.96], [5.05, 2.24, 11.11], [2.18, 5.14, 11.31], [4.02, 3.39, 11.54], [6.03, 6.33, 11.53], [1.11, 1.92, 12.37], [5.98, 6.65, 13.11], [1.13, 2.18, 13.96], [4.11, 5.11, 14.11], [2.09, 3.44, 14.28], [5.05, 6.4, 14.4], [4.53, 2.52, 14.51], [1.67, 0.85, 14.69], [3.57, 3.78, 14.83], [5.98, 6.16, 15.69], [3.54, 4.04, 16.43], [6.01, 6.42, 17.28], [1.67, 2.51, 17.43], [4.53, 0.84, 17.6], [2.61, 3.8, 17.72], [4.53, 6.76, 17.84], [6.55, 5.08, 18.01], [1.13, 1.18, 18.16], [3.54, 3.55, 19.01], [1.11, 1.44, 19.75], [3.56, 3.83, 20.59], [6.59, 6.76, 20.86], [4.51, 5.11, 20.92], [5.06, 1.24, 21.05], [2.08, 4.15, 21.14], [4.11, 2.5, 21.32], [6.0, 5.4, 21.46], [1.11, 1.1, 22.4], [5.91, 5.57, 23.08], [1.02, 1.17, 24.0], [3.9, 3.93, 23.77], [1.94, 2.36, 24.64], [4.8, 5.22, 24.17], [4.37, 1.37, 24.56], [3.95, 6.57, 24.57], [3.53, 2.81, 24.94], [5.43, 4.97, 25.65], [2.81, 6.47, 38.13], [4.42, 0.99, 35.91], [6.03, 6.47, 34.76], [2.78, 6.47, 33.59], [4.39, 0.99, 31.42], [2.78, 6.48, 29.22], [6.02, 6.47, 28.02], [4.41, 1.05, 26.93], [2.81, 1.0, 38.13], [1.98, 2.36, 35.91], [1.16, 0.99, 34.76], [2.78, 1.0, 33.59], [1.95, 2.36, 31.42], [2.77, 0.97, 29.23], [1.15, 0.99, 28.04], [1.99, 2.34, 26.95], [2.81, 3.73, 38.13], [1.98, 5.1, 35.91], [6.03, 3.73, 34.76], [2.78, 3.73, 33.59], [1.95, 5.1, 31.42], [2.79, 3.73, 29.26], [6.06, 3.73, 28.1], [1.97, 5.07, 26.99], [5.25, 2.36, 38.13], [4.42, 3.73, 35.91], [3.6, 2.36, 34.76], [5.22, 2.36, 33.59], [4.39, 3.73, 31.42], [5.23, 2.36, 29.25], [3.59, 2.35, 28.11], [4.41, 3.74, 26.98], [5.25, 5.1, 38.13], [4.42, 6.47, 35.91], [3.6, 5.1, 34.76], [5.22, 5.1, 33.59], [4.39, 6.47, 31.42], [5.22, 5.11, 29.27], [3.61, 5.11, 28.08], [4.4, 6.43, 26.87]], "relaxed_positions_A": [[3.54, 5.48, 6.67], [3.81, 0.56, 8.64], [1.81, 3.47, 7.47], [4.76, 1.62, 7.94], [2.73, 4.82, 7.79], [2.3, 0.99, 8.49], [6.52, 5.86, 8.58], [1.31, 2.27, 8.36], [3.58, 4.31, 9.15], [1.1, 2.71, 9.92], [3.59, 4.7, 10.68], [4.15, 0.84, 10.59], [4.59, 5.97, 10.96], [5.05, 2.24, 11.11], [2.18, 5.14, 11.31], [4.02, 3.39, 11.54], [6.03, 6.33, 11.53], [1.11, 1.92, 12.37], [5.98, 6.65, 13.11], [1.13, 2.18, 13.96], [4.11, 5.11, 14.11], [2.09, 3.44, 14.28], [5.05, 6.4, 14.4], [4.53, 2.52, 14.51], [1.67, 0.85, 14.69], [3.57, 3.78, 14.83], [5.98, 6.16, 15.69], [3.54, 4.04, 16.43], [6.01, 6.42, 17.28], [1.67, 2.51, 17.43], [4.53, 0.84, 17.6], [2.61, 3.8, 17.72], [4.53, 6.76, 17.84], [6.55, 5.08, 18.01], [1.13, 1.18, 18.16], [3.54, 3.55, 19.01], [1.11, 1.44, 19.75], [3.57, 3.82, 20.6], [6.59, 6.75, 20.84], [4.52, 5.1, 20.89], [5.07, 1.22, 21.07], [2.08, 4.14, 21.13], [4.11, 2.49, 21.3], [6.0, 5.4, 21.48], [1.15, 1.08, 22.36], [5.91, 5.57, 23.09], [1.03, 1.18, 23.98], [3.95, 3.94, 23.8], [1.95, 2.37, 24.59], [4.82, 5.23, 24.22], [4.37, 1.39, 24.45], [3.95, 6.58, 24.57], [3.54, 2.78, 24.96], [5.48, 5.0, 25.69], [2.79, 6.49, 38.22], [4.4, 1.02, 36.01], [6.01, 6.49, 34.86], [2.76, 6.49, 33.69], [4.36, 1.02, 31.52], [2.76, 6.5, 29.31], [6.01, 6.5, 28.11], [4.42, 1.07, 27.01], [2.79, 1.02, 38.22], [1.96, 2.39, 36.01], [1.14, 1.02, 34.86], [2.76, 1.02, 33.69], [1.93, 2.39, 31.52], [2.75, 0.99, 29.31], [1.13, 1.02, 28.15], [1.98, 2.36, 27.04], [2.79, 3.75, 38.22], [1.96, 5.12, 36.01], [6.01, 3.75, 34.86], [2.76, 3.75, 33.69], [1.93, 5.12, 31.52], [2.77, 3.75, 29.35], [6.03, 3.74, 28.18], [1.96, 5.11, 27.08], [5.22, 2.39, 38.22], [4.4, 3.75, 36.01], [3.58, 2.39, 34.86], [5.2, 2.39, 33.69], [4.36, 3.75, 31.52], [5.2, 2.38, 29.33], [3.57, 2.37, 28.2], [4.37, 3.77, 27.05], [5.22, 5.12, 38.22], [4.4, 6.49, 36.01], [3.58, 5.12, 34.86], [5.2, 5.12, 33.69], [4.36, 6.49, 31.52], [5.21, 5.13, 29.34], [3.59, 5.13, 28.21], [4.34, 6.45, 26.95]], "largest_force_eV_per_A": 0.031}, "notes_on_the_results": {"warnings": ["The slab of SiO₂ carries a field, by which its levels are put 0.43 eV higher at the interface than in its middle. The values are less sure for that.", "Alone, the slab of SiO₂ has states deep in its gap, as a face that isn't fully reconstructed does. Its bare levels, the dipole and the work may therefore be far from a real surface's, and so may the line-up where the crystals hardly bond.", "Alone, the slab of SiO₂ has rearranged, moving an atom of O by 1.9 Å. Its bare levels are that slab's, and the work is measured against it."]}, "run_times": ["structure search with the learned potential PET-MAD and D3 (94 atoms): 302 s on 16 vCPUs (AMD EPYC).", "r²SCAN+rVV10 potentials and edges of a bulk crystal in our DFT code (9 atoms): 8 s on 16 vCPUs (AMD EPYC).", "HSE06 band edges of a bulk crystal in our DFT code (9 atoms): 16 s on 16 vCPUs (AMD EPYC).", "r²SCAN+rVV10 relaxation of a slab in our DFT code, 3 runs (40 to 94 atoms): 28 to 125 s each on 16 vCPUs (AMD EPYC, Intel Xeon).", "r²SCAN+rVV10 single point of a slab in our DFT code, 3 runs (40 to 94 atoms): 32 to 154 s each on 16 vCPUs (AMD EPYC, Intel Xeon)."]}